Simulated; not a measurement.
{"material": "Cc Cu₂SiSe₃(010) on Fm-3m RbF(100)", "family": "junctions of semiconductors and insulators", "design": {"substrate": "RbF", "film": "Cu2SiSe3", "fit": 1}, "method": "One abrupt interface between two stoichiometric slabs in vacuum, at 0 K, with the film strained to the substrate. Indices are on the axes of each space group's standard setting. Each crystal was relaxed beforehand in r²SCAN+rVV10 in VASP. The learned potential PET-MAD ranked its faces and endings, and with D3 chose the arrangement, and but for magnetic metals and some other magnets set the film's thinning and inner displacements and each slab's far face, which DFT holds as they are. r²SCAN+rVV10 in our DFT code (PAW, 480 eV, dipole correction) relaxed up to 6 Å on each side of the interface, and the same atoms of each slab alone, for up to three pairs of endings. The values are those of the pair with the highest work of separation less the cost of its two cuts, which is the potential's less what the bare slabs gain in DFT. Band edges are those of the unstrained bulk crystals in HSE06, plus any spin–orbit shift from r²SCAN in VASP, lined up by the atoms' potentials in each slab's middle, and followed to the interface along any field there.", "check_against_measurements": {"summary": "The valence offsets were compared with published measurements on 103 pairs, whatever face was measured, and the conduction offsets on 40, many of them derived from measured gaps. They were 0.91 and 0.93 eV off (root mean square). Half of the valence offsets were within 0.38 eV, but 19 missed by over 1 eV, and the worst by 3.9 eV. Sorted afterwards, those with a face that is said to be made neutral by a partly filled plane, or with a warning of a field, did no better than predicting no change, and those with a gap of over 6 eV were about 1.2 eV off. The work and the dipole are unchecked. About a fifth of the library was added after this comparison: most of its magnets, ordered alloys and semimetals, every crystal of over 24 atoms, and those with Pr, Nd or a noble gas.", "properties": {"valence offset": {"bar": "missed, with a mean error in a change of 0.92 eV, against a bar of 0.35 and 1.76 for predicting no change", "least_change_taken_as_resolved": "0.95 eV"}, "conduction offset": {"bar": "missed, with a mean error in a change of 0.70 eV, against a bar of 0.35 and 1.42 for predicting no change", "least_change_taken_as_resolved": "0.95 eV"}}}, "known_limit": "Our DFT code often warns that a k-mesh, which is shifted off Γ, lacks the crystal's symmetry. For 107 bulk crystals with that warning, the HSE06 gaps were within 0.1 eV of VASP's. Its effect on the slabs is untested.", "warnings": ["Nothing tests how far the two crystals would react in time, or whether this interface could be grown. Other faces, endings or oxygen contents can give very different values."], "substrate": {"formula": "RbF", "space_group": "Fm-3m", "lattice_lengths_A": [5.588, 5.588, 5.588], "face": "(100)", "cells_in_the_ending": 1, "outer_planes_before_relaxing": "RbF, RbF at 2.8 Å", "on_the_relaxed_bare_face": "each element's outermost atom lies at a depth of 0.0 Å for Rb and 0.1 Å for F", "hse06_gap_eV": 7.74, "r2scan_rvv10_gap_without_spin_orbit_coupling_eV": 6.35, "spin_orbit_coupling_included": true, "bare_ionisation_energy_eV": 7.3, "bare_electron_affinity_eV": -0.44}, "film": {"formula": "Cu2SiSe3", "space_group": "Cc", "lattice_lengths_A": [6.653, 11.686, 6.659], "face": "(010)", "cells_in_the_ending": 1, "outer_planes_before_relaxing": "CuSiSe₂, Cu₂Se₂ at 2.0 Å", "on_the_relaxed_bare_face": "each element's outermost atom lies at a depth of 0.0 Å for Se, 1.0 Å for Cu and 1.0 Å for Si", "note": "The lattice lengths are the unstrained crystal's, and the bare levels the strained film's.", "hse06_gap_eV": 1.41, "r2scan_rvv10_gap_without_spin_orbit_coupling_eV": 0.71, "spin_orbit_coupling_included": true, "bare_ionisation_energy_eV": 5.59, "bare_electron_affinity_eV": 4.18}, "fit": "3 cells of Cu₂SiSe₃(010) on 8 of RbF(100), with [101] along [011], in 124.9 Å² and 256 atoms; the film is strained by +1.6% and −2.4% in the plane and +0.8% along its normal", "values": {"valence_offset_eV": 1.82, "conduction_offset_eV": -4.5, "work_of_separation_J_per_m2": 0.16, "shortest_distance_across_A": 3.49, "interface_dipole_eV": 0.12, "alignment": "straddling (type I), with the lower conduction edge in Cu₂SiSe₃ and the higher valence edge in Cu₂SiSe₃"}, "standard_errors": {}, "definitions": {"valence_offset_eV": "The film's valence edge less the substrate's.", "conduction_offset_eV": "The film's conduction edge less the substrate's.", "work_of_separation_J_per_m2": "The energy to part the interface into two relaxed slabs, with the film still strained.", "shortest_distance_across_A": "The shortest distance between an atom of the substrate and one of the film.", "interface_dipole_eV": "How far joining raises the film's levels against the substrate's, from where a common vacuum level puts them."}, "search": ["the learned potential PET-MAD, with D3's dispersion, relaxed 32 placings, and has a work of separation of 0.24 J/m² for this one", "RbF ends, before relaxing and in one cell of its face, in RbF, RbF at 2.8 Å", "Cu₂SiSe₃ ends, before relaxing and in one cell of its face, in CuSiSe₂, Cu₂Se₂ at 2.0 Å"], "other_endings": [], "bonding": "shortest distance across 3.49 Å (Se–Rb, the film's atom first); contacts within 1.17 times their covalent radii and 0.7 Å of both atoms' shortest: Se–Rb 6.4 per nm² at 3.49–3.87 Å", "structure": {"cell_A": [[-7.903, 0.0, 0.0], [-3.951, -15.806, 0.0], [0.0, 0.0, 56.0]], "symbols": "Rb F Rb F Rb F Rb F Rb F Rb F Rb F Rb F Rb F Rb F Rb F Rb F Rb F Rb F Rb F Rb F Rb F Rb F Rb F Rb F Rb F Rb F Rb F Rb F Rb F Rb F Rb F Rb F Rb F Rb F Rb F Rb F Rb F Rb F Rb F Rb F Rb F Rb F Rb F Rb F Rb F Rb F Rb F Rb F Rb F Rb F Rb F Rb F Rb F Rb F Rb F Rb F Rb F Rb F Rb F Rb F Se Se Si Cu Se Cu Cu Se Cu Si Se Se Se Se Si Cu Se Cu Cu Se Cu Si Se Se Se Se Si Cu Se Cu Cu Se Cu Si Se Se Se Se Si Cu Se Cu Cu Se Cu Si Se Se Se Se Si Cu Se Cu Cu Se Cu Si Se Se Se Se Si Cu Se Cu Cu Se Cu Si Se Se Se Se Si Cu Se Cu Cu Se Cu Si Se Se Se Se Si Cu Se Cu Cu Se Cu Si Se Se Se Se Si Cu Se Cu Cu Se Cu Si Se Se Se Se Si Cu Se Cu Cu Se Cu Si Se Se Se Se Si Cu Se Cu Cu Se Cu Si Se Se Se Se Si Cu Se Cu Cu Se Cu Si Se Se", "substrate_atoms": 112, "positions_from_the_learned_potential_A": [[-3.95, -7.9, 6.85], [-5.93, -9.88, 6.91], [-5.92, -9.87, 9.66], [-7.9, -7.9, 9.63], [-7.9, -11.85, 12.45], [-5.93, -9.88, 12.45], [-5.93, -9.88, 15.25], [-3.95, -11.85, 15.25], [-7.9, -11.85, 18.04], [-5.93, -9.88, 18.04], [-5.92, -9.89, 20.82], [-7.9, -11.86, 20.8], [-7.88, -11.83, 23.59], [-5.92, -9.86, 23.51], [-3.95, -3.95, 6.85], [-5.93, -5.93, 6.91], [-5.92, -5.92, 9.66], [-7.9, -3.95, 9.63], [-7.9, -7.9, 12.45], [-5.93, -5.93, 12.45], [-5.93, -5.93, 15.25], [-3.95, -7.9, 15.25], [-7.9, -7.9, 18.04], [-5.93, -5.93, 18.04], [-5.91, -5.92, 20.86], [-7.9, -7.91, 20.8], [-7.91, -7.92, 23.58], [-5.91, -5.94, 23.58], [-7.9, -15.8, 6.85], [-5.93, -1.98, 6.91], [-5.92, -1.97, 9.66], [-3.95, -15.8, 9.63], [-7.9, -3.95, 12.45], [-5.93, -1.98, 12.45], [-5.93, -1.98, 15.25], [-3.95, -3.95, 15.25], [-7.9, -3.95, 18.04], [-5.93, -1.98, 18.04], [-5.92, -1.98, 20.87], [-7.89, -3.95, 20.84], [-7.89, -4.0, 23.69], [-5.92, -2.0, 23.59], [-7.9, -7.9, 6.85], [-9.88, -9.88, 6.91], [-9.87, -9.87, 9.66], [-3.95, -7.9, 9.63], [-3.95, -11.85, 12.45], [-9.88, -9.88, 12.45], [-9.88, -9.88, 15.25], [-7.9, -11.85, 15.25], [-3.95, -11.85, 18.04], [-9.88, -9.88, 18.04], [-9.88, -9.89, 20.84], [-3.94, -11.87, 20.82], [-3.96, -11.85, 23.65], [-9.87, -9.89, 23.55], [-7.9, -3.95, 6.85], [-1.98, -5.93, 6.91], [-1.97, -5.92, 9.66], [-3.95, -3.95, 9.63], [-3.95, -7.9, 12.45], [-1.98, -5.93, 12.45], [-1.98, -5.93, 15.25], [-7.9, -7.9, 15.25], [-3.95, -7.9, 18.04], [-1.98, -5.93, 18.04], [-1.97, -5.92, 20.84], [-3.95, -7.91, 20.8], [-3.95, -7.92, 23.62], [-1.97, -5.93, 23.53], [-3.95, -15.8, 6.85], [-1.98, -1.98, 6.91], [-1.97, -1.97, 9.66], [-7.9, -15.8, 9.63], [-3.95, -3.95, 12.45], [-1.98, -1.98, 12.45], [-1.98, -1.98, 15.25], [-7.9, -3.95, 15.25], [-3.95, -3.95, 18.04], [-1.98, -1.98, 18.04], [-1.97, -1.98, 20.91], [-3.94, -3.95, 20.85], [-3.94, -3.97, 23.75], [-1.96, -1.98, 23.66], [-3.95, -11.85, 6.85], [-5.93, -13.83, 6.91], [-5.92, -13.82, 9.66], [-7.9, -11.85, 9.63], [-3.95, -0.0, 12.45], [-5.93, -13.83, 12.45], [-5.93, -13.83, 15.25], [-0.0, -0.0, 15.25], [-3.95, -0.0, 18.04], [-5.93, -13.83, 18.04], [-5.92, -13.85, 20.86], [-3.94, -0.01, 20.86], [-7.91, -15.8, 23.77], [-5.92, -13.85, 23.58], [-7.9, -11.85, 6.85], [-9.88, -13.83, 6.91], [-9.87, -13.82, 9.66], [-3.95, -11.85, 9.63], [0.0, 0.0, 12.45], [-9.88, -13.83, 12.45], [-9.88, -13.83, 15.25], [-3.95, -0.0, 15.25], [0.0, 0.0, 18.04], [-9.88, -13.83, 18.04], [-9.87, -13.85, 20.87], [-7.89, -0.01, 20.86], [-7.88, -0.0, 23.75], [-9.86, -13.82, 23.59], [-5.77, -15.31, 49.15], [-9.92, -15.23, 48.99], [-7.86, -0.35, 48.28], [-3.87, -0.22, 48.13], [-7.81, -2.14, 46.95], [-5.86, -14.18, 47.04], [-1.91, -3.51, 46.89], [-3.92, -12.69, 46.75], [-7.95, -0.88, 44.93], [-3.79, -0.87, 44.92], [-5.95, -15.3, 44.9], [-9.77, -15.4, 44.83], [-3.85, -12.76, 42.98], [-7.9, -2.13, 42.9], [-1.8, -3.48, 42.91], [-5.95, -14.05, 42.88], [-9.85, -15.31, 41.06], [-3.93, -0.82, 41.02], [-7.88, -0.82, 40.9], [-5.9, -15.31, 40.86], [-1.99, -3.51, 39.04], [-5.76, -14.02, 39.02], [-3.95, -12.67, 39.02], [-7.8, -2.22, 38.94], [-5.82, -15.4, 37.09], [-9.88, -15.3, 37.02], [-7.73, -0.85, 37.02], [-3.97, -0.88, 37.0], [-7.87, -2.13, 35.17], [-5.91, -14.0, 35.13], [-1.96, -3.46, 35.02], [-3.92, -12.67, 34.98], [-7.92, -0.88, 33.15], [-3.78, -0.85, 33.13], [-5.93, -15.3, 33.13], [-9.77, -15.4, 33.05], [-3.82, -12.76, 31.19], [-7.96, -2.11, 31.13], [-1.84, -3.49, 31.13], [-5.94, -14.08, 31.07], [-9.78, -15.35, 29.3], [-3.79, -0.9, 29.13], [-7.68, -1.1, 28.93], [-5.77, -15.38, 29.09], [-2.25, -2.85, 27.88], [-5.99, -13.45, 27.96], [-4.1, -12.56, 27.14], [-8.11, -2.18, 26.83], [-9.72, -10.04, 49.15], [-5.97, -9.96, 48.99], [-7.86, -10.88, 48.28], [-3.87, -10.76, 48.13], [-7.81, -12.68, 46.95], [-9.81, -8.91, 47.04], [-9.81, -14.04, 46.89], [-7.87, -7.42, 46.75], [-7.95, -11.42, 44.93], [-3.79, -11.41, 44.92], [-9.9, -10.03, 44.9], [-5.82, -10.13, 44.83], [-7.8, -7.5, 42.98], [-7.9, -12.67, 42.9], [-9.71, -14.02, 42.91], [-9.9, -8.78, 42.88], [-5.9, -10.04, 41.06], [-3.93, -11.36, 41.02], [-7.88, -11.36, 40.9], [-9.85, -10.04, 40.86], [-9.9, -14.05, 39.04], [-9.71, -8.75, 39.02], [-7.9, -7.4, 39.02], [-7.8, -12.76, 38.94], [-9.77, -10.13, 37.09], [-5.93, -10.03, 37.02], [-7.73, -11.38, 37.02], [-3.97, -11.42, 37.0], [-7.87, -12.67, 35.17], [-9.86, -8.73, 35.13], [-9.86, -13.99, 35.02], [-7.88, -7.4, 34.98], [-7.92, -11.41, 33.15], [-3.78, -11.39, 33.13], [-9.88, -10.03, 33.13], [-5.82, -10.13, 33.05], [-7.8, -7.51, 31.21], [-7.9, -12.69, 31.15], [-9.71, -14.05, 31.13], [-9.98, -8.85, 31.04], [-5.71, -10.07, 29.3], [-3.63, -11.33, 29.19], [-7.5, -11.69, 28.96], [-9.5, -10.09, 29.07], [-9.96, -13.44, 27.91], [-9.5, -8.13, 27.96], [-7.62, -7.39, 27.01], [-7.87, -12.86, 26.91], [-5.77, -4.77, 49.15], [-2.02, -4.69, 48.99], [-3.91, -5.62, 48.28], [-7.82, -5.49, 48.13], [-3.86, -7.41, 46.95], [-5.86, -3.64, 47.04], [-5.86, -8.77, 46.89], [-3.92, -2.15, 46.75], [-4.0, -6.15, 44.93], [-7.74, -6.14, 44.92], [-5.95, -4.76, 44.9], [-1.86, -4.86, 44.83], [-3.85, -2.23, 42.98], [-3.95, -7.4, 42.9], [-5.76, -8.75, 42.91], [-5.95, -3.51, 42.88], [-1.95, -4.77, 41.06], [-7.88, -6.09, 41.02], [-3.93, -6.09, 40.9], [-5.9, -4.77, 40.86], [-5.95, -8.78, 39.04], [-5.76, -3.48, 39.02], [-3.95, -2.13, 39.02], [-3.84, -7.49, 38.94], [-5.82, -4.86, 37.09], [-1.98, -4.76, 37.02], [-3.78, -6.12, 37.02], [-7.93, -6.15, 37.0], [-3.92, -7.4, 35.17], [-5.91, -3.46, 35.13], [-5.91, -8.72, 35.02], [-3.92, -2.13, 34.98], [-3.97, -6.15, 33.15], [-7.73, -6.12, 33.13], [-5.93, -4.77, 33.13], [-1.87, -4.86, 33.05], [-3.87, -2.23, 31.2], [-3.97, -7.38, 31.12], [-5.75, -8.76, 31.13], [-6.0, -3.53, 31.11], [-2.13, -4.76, 29.3], [-8.16, -6.26, 29.05], [-4.17, -6.11, 29.06], [-6.13, -4.76, 29.08], [-5.53, -8.15, 27.92], [-6.24, -2.83, 27.9], [-4.32, -2.03, 27.04], [-3.49, -7.3, 27.07]], "relaxed_positions_A": [[-3.95, -7.9, 6.85], [-5.93, -9.88, 6.91], [-5.92, -9.87, 9.66], [-7.9, -7.9, 9.63], [-7.9, -11.85, 12.45], [-5.93, -9.88, 12.45], [-5.93, -9.88, 15.25], [-3.95, -11.85, 15.25], [-7.9, -11.85, 18.04], [-5.93, -9.88, 18.04], [-5.92, -9.88, 20.8], [-7.9, -11.86, 20.82], [-7.88, -11.82, 23.56], [-5.92, -9.87, 23.54], [-3.95, -3.95, 6.85], [-5.93, -5.93, 6.91], [-5.92, -5.92, 9.66], [-7.9, -3.95, 9.63], [-7.9, -7.9, 12.45], [-5.93, -5.93, 12.45], [-5.93, -5.93, 15.25], [-3.95, -7.9, 15.25], [-7.9, -7.9, 18.04], [-5.93, -5.93, 18.04], [-5.91, -5.92, 20.85], [-7.89, -7.91, 20.81], [-7.91, -7.92, 23.55], [-5.92, -5.95, 23.62], [-7.9, -15.8, 6.85], [-5.93, -1.98, 6.91], [-5.92, -1.97, 9.66], [-3.95, -15.8, 9.63], [-7.9, -3.95, 12.45], [-5.93, -1.98, 12.45], [-5.93, -1.98, 15.25], [-3.95, -3.95, 15.25], [-7.9, -3.95, 18.04], [-5.93, -1.98, 18.04], [-5.92, -1.98, 20.87], [-7.9, -3.95, 20.86], [-7.89, -4.0, 23.65], [-5.92, -2.0, 23.62], [-7.9, -7.9, 6.85], [-9.88, -9.88, 6.91], [-9.87, -9.87, 9.66], [-3.95, -7.9, 9.63], [-3.95, -11.85, 12.45], [-9.88, -9.88, 12.45], [-9.88, -9.88, 15.25], [-7.9, -11.85, 15.25], [-3.95, -11.85, 18.04], [-9.88, -9.88, 18.04], [-9.88, -9.88, 20.82], [-3.94, -11.87, 20.84], [-3.95, -11.84, 23.61], [-9.87, -9.88, 23.57], [-7.9, -3.95, 6.85], [-1.98, -5.93, 6.91], [-1.97, -5.92, 9.66], [-3.95, -3.95, 9.63], [-3.95, -7.9, 12.45], [-1.98, -5.93, 12.45], [-1.98, -5.93, 15.25], [-7.9, -7.9, 15.25], [-3.95, -7.9, 18.04], [-1.98, -5.93, 18.04], [-1.97, -5.92, 20.82], [-3.95, -7.91, 20.82], [-3.95, -7.92, 23.58], [-1.97, -5.94, 23.55], [-3.95, -15.8, 6.85], [-1.98, -1.98, 6.91], [-1.97, -1.97, 9.66], [-7.9, -15.8, 9.63], [-3.95, -3.95, 12.45], [-1.98, -1.98, 12.45], [-1.98, -1.98, 15.25], [-7.9, -3.95, 15.25], [-3.95, -3.95, 18.04], [-1.98, -1.98, 18.04], [-1.97, -1.98, 20.9], [-3.94, -3.95, 20.88], [-3.93, -3.98, 23.71], [-1.95, -1.99, 23.73], [-3.95, -11.85, 6.85], [-5.93, -13.83, 6.91], [-5.92, -13.82, 9.66], [-7.9, -11.85, 9.63], [-3.95, 0.0, 12.45], [-5.93, -13.83, 12.45], [-5.93, -13.83, 15.25], [0.0, 0.0, 15.25], [-3.95, 0.0, 18.04], [-5.93, -13.83, 18.04], [-5.92, -13.85, 20.85], [-3.94, -0.01, 20.9], [-7.9, -15.81, 23.73], [-5.92, -13.84, 23.62], [-7.9, -11.85, 6.85], [-9.88, -13.83, 6.91], [-9.87, -13.82, 9.66], [-3.95, -11.85, 9.63], [0.0, 0.0, 12.45], [-9.88, -13.83, 12.45], [-9.88, -13.83, 15.25], [-3.95, 0.0, 15.25], [0.0, 0.0, 18.04], [-9.88, -13.83, 18.04], [-9.87, -13.85, 20.86], [-7.9, -0.01, 20.89], [-7.87, 0.01, 23.71], [-9.85, -13.81, 23.65], [-5.78, -15.32, 49.13], [-9.93, -15.24, 48.97], [-7.86, -0.36, 48.26], [-3.87, -0.23, 48.11], [-7.81, -2.15, 46.93], [-5.86, -14.19, 47.02], [-1.91, -3.52, 46.87], [-3.92, -12.7, 46.73], [-7.95, -0.89, 44.91], [-3.79, -0.88, 44.9], [-5.96, -15.31, 44.88], [-9.77, -15.41, 44.82], [-3.85, -12.78, 42.96], [-7.91, -2.14, 42.89], [-1.81, -3.49, 42.89], [-5.95, -14.06, 42.87], [-9.85, -15.32, 41.04], [-3.94, -0.84, 41.0], [-7.89, -0.83, 40.89], [-5.9, -15.32, 40.85], [-2.0, -3.52, 39.02], [-5.76, -14.03, 39.0], [-3.96, -12.68, 39.0], [-7.8, -2.23, 38.92], [-5.83, -15.41, 37.07], [-9.88, -15.31, 37.0], [-7.74, -0.86, 37.0], [-3.98, -0.89, 36.98], [-7.88, -2.15, 35.15], [-5.91, -14.01, 35.11], [-1.96, -3.47, 35.0], [-3.93, -12.68, 34.96], [-7.93, -0.89, 33.13], [-3.79, -0.86, 33.11], [-5.93, -15.31, 33.11], [-9.78, -15.41, 33.04], [-3.81, -12.76, 31.16], [-7.96, -2.11, 31.1], [-1.84, -3.5, 31.12], [-5.93, -14.07, 31.05], [-9.79, -15.36, 29.28], [-3.8, -0.9, 29.08], [-7.7, -1.07, 28.88], [-5.77, -15.38, 29.06], [-2.26, -2.88, 27.82], [-6.02, -13.45, 27.91], [-4.12, -12.56, 27.08], [-8.12, -2.16, 26.81], [-9.73, -10.05, 49.13], [-5.98, -9.97, 48.97], [-7.86, -10.89, 48.26], [-3.87, -10.77, 48.11], [-7.81, -12.69, 46.93], [-9.81, -8.92, 47.02], [-9.81, -14.05, 46.87], [-7.88, -7.43, 46.73], [-7.95, -11.43, 44.91], [-3.79, -11.42, 44.9], [-9.91, -10.04, 44.88], [-5.82, -10.14, 44.82], [-7.8, -7.51, 42.96], [-7.91, -12.68, 42.89], [-9.71, -14.03, 42.89], [-9.91, -8.79, 42.87], [-5.9, -10.05, 41.04], [-3.94, -11.37, 41.0], [-7.89, -11.37, 40.89], [-9.86, -10.05, 40.85], [-9.9, -14.06, 39.02], [-9.71, -8.76, 39.0], [-7.91, -7.41, 39.0], [-7.8, -12.77, 38.92], [-9.78, -10.14, 37.07], [-5.93, -10.04, 37.0], [-7.74, -11.39, 37.0], [-3.98, -11.43, 36.98], [-7.88, -12.68, 35.15], [-9.86, -8.74, 35.11], [-9.86, -14.0, 35.0], [-7.88, -7.41, 34.96], [-7.93, -11.42, 33.13], [-3.79, -11.4, 33.11], [-9.88, -10.05, 33.11], [-5.82, -10.14, 33.04], [-7.79, -7.5, 31.18], [-7.9, -12.68, 31.11], [-9.7, -14.05, 31.12], [-9.93, -8.82, 31.03], [-5.7, -10.08, 29.28], [-3.62, -11.36, 29.12], [-7.5, -11.64, 28.91], [-9.51, -10.09, 29.05], [-10.02, -13.49, 27.85], [-9.51, -8.13, 27.91], [-7.61, -7.39, 26.98], [-7.92, -12.83, 26.9], [-5.78, -4.78, 49.13], [-2.02, -4.7, 48.97], [-3.91, -5.63, 48.26], [-7.83, -5.5, 48.11], [-3.86, -7.42, 46.93], [-5.86, -3.65, 47.02], [-5.86, -8.79, 46.87], [-3.92, -2.16, 46.73], [-4.0, -6.16, 44.91], [-7.74, -6.15, 44.9], [-5.96, -4.77, 44.88], [-1.87, -4.87, 44.82], [-3.85, -2.24, 42.96], [-3.96, -7.41, 42.89], [-5.76, -8.76, 42.89], [-5.95, -3.52, 42.87], [-1.95, -4.78, 41.04], [-7.89, -6.1, 41.0], [-3.94, -6.1, 40.89], [-5.9, -4.78, 40.85], [-5.95, -8.79, 39.02], [-5.76, -3.49, 39.0], [-3.96, -2.14, 39.0], [-3.85, -7.5, 38.92], [-5.83, -4.87, 37.07], [-1.98, -4.77, 37.0], [-3.78, -6.13, 37.0], [-7.93, -6.16, 36.98], [-3.93, -7.41, 35.15], [-5.91, -3.47, 35.11], [-5.91, -8.73, 35.0], [-3.93, -2.14, 34.96], [-3.97, -6.16, 33.13], [-7.74, -6.13, 33.11], [-5.93, -4.78, 33.11], [-1.87, -4.87, 33.04], [-3.87, -2.23, 31.17], [-3.96, -7.39, 31.09], [-5.74, -8.77, 31.12], [-5.98, -3.51, 31.09], [-2.14, -4.77, 29.28], [-8.15, -6.21, 28.96], [-4.18, -6.13, 29.02], [-6.13, -4.76, 29.06], [-5.53, -8.18, 27.86], [-6.25, -2.85, 27.85], [-4.32, -2.03, 27.0], [-3.5, -7.3, 27.03]], "largest_force_eV_per_A": 0.034}, "run_times": ["structure search with the learned potential PET-MAD and D3 (256 atoms): 389 s on 16 vCPUs (AMD EPYC).", "r²SCAN+rVV10 potentials and edges of a bulk crystal in our DFT code, 2 runs (2 to 12 atoms): 7 to 14 s each on 16 vCPUs (AMD EPYC).", "HSE06 band edges of a bulk crystal in our DFT code, 2 runs (2 to 12 atoms): 4 to 31 s each on 16 vCPUs (AMD EPYC).", "r²SCAN+rVV10 relaxation of a slab in our DFT code, 3 runs (112 to 256 atoms): 33 to 1,564 s each on 16 vCPUs (AMD EPYC, Intel Xeon).", "r²SCAN+rVV10 single point of a slab in our DFT code (256 atoms): 380 s on 60 vCPUs (Intel Xeon).", "r²SCAN+rVV10 single point of a slab in our DFT code, 2 runs (112 to 144 atoms): 44 to 214 s each on 16 vCPUs (AMD EPYC, Intel Xeon)."]}